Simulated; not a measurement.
{"series": "Wet etching by H₂F₃⁻, with 3 further water molecules: Si–NH₂, with NH₂ or NHSiH₃ on the centre", "what_changes": "the number of NHSiH₃ groups on the centre", "about": "These values are gathered from the members' own records, and the series may have further members that aren't given here. A pair of members is compared in the methods that have both. The methods disagree on it if two put it in opposite orders, each by more than any stated margin, and it's otherwise too close to tell if one is within that margin. Signs are counted likewise. A percentage is null where the mean size is within the margin. Agreement between methods doesn't show that they're right.", "quantities": [{"quantity": "the free-energy barrier at 25 °C, in kJ/mol, as the largest rise from the separate reactants, their complex or an intermediate", "methods_and_checks": ["Each cluster is a free molecule, whose name gives the bond that breaks after a dash, or as atoms 1 and 2 of its SMILES, and one step's rate isn't a film's etch rate. The functionals' values are def2-TZVPD single points by PySCF 2.15.1, in SMD water unless another continuum is named, on B3LYP-D4's structures, which a learned potential proposed, and with B3LYP-D4's vibrations. Any CCSD(T) is Psi4 1.11's DLPNO, with MP2's correction to the basis limit and ωB97M-V's solvation. The separate reactants are the cluster alone, and the etchant with its waters, each at 1 mol/L but for water, which is pure. Every method's barrier is along the path whose top is the lowest found by ωB97M-V, though it may start from a minimum beside that path, and every method's highest free energy is on that same path, which needn't be the lowest by the other methods. These calculations missed their check against measurements. ωB97M-V's barriers are 13 kJ/mol (17%) off on average for molecules in water, and order 49 of 53 clearly different pairs rightly, but its differences are about as far off as the measured ones are large. Against films' etch rates it's 27 kJ/mol (30%) off for Si, Ge and their compounds, and 44 (54%) too low for metals' oxides. It orders only 24 of 35 clear pairs of films rightly, and wrongly makes nitride faster than silica in dilute HF, and Ge slower than Si in H₂O₂."], "members": [{"member": "Si(NHSiH₃)(NH₂)₂–NH₂", "note": "Associative.", "ωB97M-V": 23.2, "PBE0-D3(BJ)": 29.4, "r²SCAN-D4": 27.3, "LC-ωPBE-D3(BJ)": 28.8, "ωB97M-V in C-PCM": 34.9}, {"member": "Si(NHSiH₃)₂(NH₂)–NH₂", "note": "Associative. Its record lists a doubt.", "ωB97M-V": 22.3, "PBE0-D3(BJ)": 25.5, "r²SCAN-D4": 24.6, "LC-ωPBE-D3(BJ)": 27.8, "ωB97M-V in C-PCM": 32.6}, {"member": "Si(NHSiH₃)₃–NH₂", "note": "Associative.", "ωB97M-V": 24.3, "PBE0-D3(BJ)": 31.0, "r²SCAN-D4": 28.2, "LC-ωPBE-D3(BJ)": 31.7, "ωB97M-V in C-PCM": 35.8}], "agreement": {"margin": 4.0, "all methods": {"on_each_member's_sign": {"agree": 3, "disagree": 0}, "on_each_pair's_order": {"agree": 0, "disagree": 0, "too_close_to_tell": 3}}, "PBE0-D3(BJ) against ωB97M-V": {"on_each_member's_sign": {"agree": 3, "disagree": 0}, "on_each_pair's_order": {"agree": 0, "disagree": 0, "too_close_to_tell": 3}, "mean_difference": 5.37, "mean_absolute_difference_as_percent_of_the_mean_size": 23.1, "mean_absolute_difference_in_changes_between_members_as_percent_of_their_mean_size": null}, "r²SCAN-D4 against ωB97M-V": {"on_each_member's_sign": {"agree": 3, "disagree": 0}, "on_each_pair's_order": {"agree": 0, "disagree": 0, "too_close_to_tell": 3}, "mean_difference": 3.43, "mean_absolute_difference_as_percent_of_the_mean_size": 14.8, "mean_absolute_difference_in_changes_between_members_as_percent_of_their_mean_size": null}, "LC-ωPBE-D3(BJ) against ωB97M-V": {"on_each_member's_sign": {"agree": 3, "disagree": 0}, "on_each_pair's_order": {"agree": 0, "disagree": 0, "too_close_to_tell": 3}, "mean_difference": 6.17, "mean_absolute_difference_as_percent_of_the_mean_size": 26.5, "mean_absolute_difference_in_changes_between_members_as_percent_of_their_mean_size": null}, "ωB97M-V in C-PCM against ωB97M-V": {"on_each_member's_sign": {"agree": 3, "disagree": 0}, "on_each_pair's_order": {"agree": 0, "disagree": 0, "too_close_to_tell": 3}, "mean_difference": 11.2, "mean_absolute_difference_as_percent_of_the_mean_size": 48.0, "mean_absolute_difference_in_changes_between_members_as_percent_of_their_mean_size": null}}}, {"quantity": "the path's highest free energy above the separate reactants at 25 °C, in kJ/mol", "methods_and_checks": ["Each cluster is a free molecule, whose name gives the bond that breaks after a dash, or as atoms 1 and 2 of its SMILES, and one step's rate isn't a film's etch rate. The functionals' values are def2-TZVPD single points by PySCF 2.15.1, in SMD water unless another continuum is named, on B3LYP-D4's structures, which a learned potential proposed, and with B3LYP-D4's vibrations. Any CCSD(T) is Psi4 1.11's DLPNO, with MP2's correction to the basis limit and ωB97M-V's solvation. The separate reactants are the cluster alone, and the etchant with its waters, each at 1 mol/L but for water, which is pure. Every method's barrier is along the path whose top is the lowest found by ωB97M-V, though it may start from a minimum beside that path, and every method's highest free energy is on that same path, which needn't be the lowest by the other methods. These calculations missed their check against measurements. ωB97M-V's barriers are 13 kJ/mol (17%) off on average for molecules in water, and order 49 of 53 clearly different pairs rightly, but its differences are about as far off as the measured ones are large. Against films' etch rates it's 27 kJ/mol (30%) off for Si, Ge and their compounds, and 44 (54%) too low for metals' oxides. It orders only 24 of 35 clear pairs of films rightly, and wrongly makes nitride faster than silica in dilute HF, and Ge slower than Si in H₂O₂."], "members": [{"member": "Si(NHSiH₃)(NH₂)₂–NH₂", "ωB97M-V": 11.2, "PBE0-D3(BJ)": 20.3, "r²SCAN-D4": 10.4, "LC-ωPBE-D3(BJ)": 15.9, "ωB97M-V in C-PCM": 34.9}, {"member": "Si(NHSiH₃)₂(NH₂)–NH₂", "ωB97M-V": 9.8, "PBE0-D3(BJ)": 17.1, "r²SCAN-D4": 6.9, "LC-ωPBE-D3(BJ)": 13.5, "ωB97M-V in C-PCM": 32.6}, {"member": "Si(NHSiH₃)₃–NH₂", "ωB97M-V": 18.6, "PBE0-D3(BJ)": 27.2, "r²SCAN-D4": 14.8, "LC-ωPBE-D3(BJ)": 26.6, "ωB97M-V in C-PCM": 35.8}], "agreement": {"margin": 4.0, "all methods": {"on_each_member's_sign": {"agree": 3, "disagree": 0}, "on_each_pair's_order": {"agree": 0, "disagree": 0, "too_close_to_tell": 3}}, "PBE0-D3(BJ) against ωB97M-V": {"on_each_member's_sign": {"agree": 3, "disagree": 0}, "on_each_pair's_order": {"agree": 2, "disagree": 0, "too_close_to_tell": 1}, "mean_difference": 8.33, "mean_absolute_difference_as_percent_of_the_mean_size": 63.1, "mean_absolute_difference_in_changes_between_members_as_percent_of_their_mean_size": 20.5}, "r²SCAN-D4 against ωB97M-V": {"on_each_member's_sign": {"agree": 3, "disagree": 0}, "on_each_pair's_order": {"agree": 2, "disagree": 0, "too_close_to_tell": 1}, "mean_difference": -2.5, "mean_absolute_difference_as_percent_of_the_mean_size": 18.9, "mean_absolute_difference_in_changes_between_members_as_percent_of_their_mean_size": 34.1}, "LC-ωPBE-D3(BJ) against ωB97M-V": {"on_each_member's_sign": {"agree": 3, "disagree": 0}, "on_each_pair's_order": {"agree": 2, "disagree": 0, "too_close_to_tell": 1}, "mean_difference": 5.47, "mean_absolute_difference_as_percent_of_the_mean_size": 41.4, "mean_absolute_difference_in_changes_between_members_as_percent_of_their_mean_size": 48.9}, "ωB97M-V in C-PCM against ωB97M-V": {"on_each_member's_sign": {"agree": 3, "disagree": 0}, "on_each_pair's_order": {"agree": 0, "disagree": 0, "too_close_to_tell": 3}, "mean_difference": 21.2, "mean_absolute_difference_as_percent_of_the_mean_size": 160.9, "mean_absolute_difference_in_changes_between_members_as_percent_of_their_mean_size": 73.9}}}]}